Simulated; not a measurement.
{"formula": "V6InSb", "space_group": "Pm-3", "property": "Bader charges", "method": {"name": "r²SCAN, with Bader's analysis of the density", "program": "our DFT code", "known_error": "In our tests on over 100 crystals, our DFT code's and VASP's mean charges of an element differed by 0.01 e in the median, and by about 0.3 e at most, in perchlorates, where our DFT code's match a calculation with all the electrons."}, "notes": ["A Bader charge is not an oxidation state: in a salt it's usually smaller, and in an alloy it also counts how the atoms share the space.", "Our own script averages the atoms' charges, and gives any maximum of the density on a bond between two like atoms of a non-metal or metalloid to those atoms.", "Electrons between the atoms, as in an electride, count as an atom's unless the density has a maximum there.", "The values leave out spin–orbit coupling.", "The remaining notes are on the crystal's structure and ground state.", "r²SCAN can give a metal moments that are too large, or that the real one lacks, and can choose the wrong order.", "r²SCAN's large moments on V made several metals' volumes over 5% too large in our tests."], "caution": "The crystal's structure or ground state is in some doubt; see the notes after the results.", "values": {"mean_charges_e": {"V": 0.42, "In": -1.1, "Sb": -1.41}, "mean_basin_volumes_Å3": {"V": 13.4, "In": 21.8, "Sb": 24.4}}, "structure": {"cell": {"a": 5.021}, "sites": [["V", "6f", 0.2518, 0, 0.5], ["In", "1a", 0, 0, 0], ["Sb", "1b", 0.5, 0.5, 0.5]], "relaxed_in": "r²SCAN", "starting_structure": "a guess, made by putting other elements into a known structure and scaling its cell"}, "ground_state": {"method": "r²SCAN", "program": "our DFT code", "energy_above_hull_meV_per_atom": 38, "magnetic_order": "antiferromagnetic"}, "notes_on_the_results": {"notes": ["The remaining notes are on the crystal's structure and ground state.", "In its magnetic order, a distortion strains the crystal by up to 0.3% and shifts atoms by up to 0.04 Å, which is averaged out in the structure that is given."]}, "run_times": {"this_property": ["Our DFT code, r²SCAN single point with Bader charges (8 atoms, 686 k-points, spin-polarised): 47 s on 16 vCPUs (AMD EPYC)."]}}